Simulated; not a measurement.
{"material": "amorphous Si₇₀Al₂₀Ta₁₀ oxide", "family": "silicate, aluminate and oxynitride glasses", "design": {"Al": 20, "Mg": 0, "Sr": 0, "La": 0, "Y": 0, "Sc": 0, "Ta": 10, "Ti": 0, "nitrogen": 0}, "nominal_atomic_percent": {"Si": 23.73, "Al": 6.78, "Ta": 3.39, "O": 66.1}, "method": "One small cell of this glass, which a learned potential quenched from the melt. r²SCAN in the DFT code relaxed the atoms without spin, in a cell whose volume the potential had set, and HSE06 was run on the result. A gap lies between a cell's highest filled and lowest empty levels at Γ, so tail and defect states count. The formation energy is from the elements' crystals and O₂ and N₂ molecules, with no correction. The quench is many orders of magnitude faster than any real melt's, and the glass has no hydrogen or pores, so a deposited film may be denser or lighter. This composition may crystallise or unmix when it is really melted.", "check_against_measurements": "None of these values has been checked against measurements.", "atoms_in_the_cell": {"Al": 5, "O": 53, "Si": 19, "Ta": 3}, "shows_crystalline_order": false, "formation_energy_ev_per_atom": -2.946, "r2scan_gap_ev": 3.782, "hse06_gap_ev": 5.018, "relaxation": {"converged": true, "steps": 7, "energy_change_ev": -0.158, "largest_force_left_ev_per_angstrom": 0.05}, "structure_from_the_learned_potential": {"cubic_cell_side_angstrom": 10.653, "positions_angstrom": {"Al": [[6.251, 5.467, 3.904], [7.909, 10.512, 8.28], [3.842, 3.779, 1.091], [8.232, 4.022, 4.992], [5.781, 6.657, 9.133]], "O": [[5.017, 8.199, 9.002], [7.266, 1.81, 2.246], [2.179, 6.666, 3.256], [6.002, 7.835, 5.802], [8.641, 9.509, 9.477], [6.336, 5.993, 10.609], [7.547, 5.725, 5.186], [4.006, 3.186, 7.751], [9.778, 6.054, 9.593], [8.935, 4.233, 8.029], [9.838, 4.069, 4.462], [6.694, 6.343, 2.545], [8.313, 0.123, 4.02], [8.553, 1.481, 8.249], [0.733, 2.411, 3.063], [0.587, 5.887, 1.233], [4.414, 9.618, 6.887], [8.661, 5.286, 1.095], [2.113, 4.229, 9.241], [7.904, 7.864, 0.823], [3.638, 0.006, 9.06], [0.006, 3.694, 10.627], [8.141, 9.652, 6.645], [10.344, 8.557, 0.588], [4.625, 5.429, 4.491], [1.842, 4.287, 4.489], [1.719, 0.268, 7.162], [3.313, 7.599, 5.599], [2.565, 5.354, 6.776], [5.486, 1.415, 4.099], [8.616, 10.338, 1.374], [1.293, 10.401, 1.463], [6.217, 10.543, 8.574], [7.794, 2.882, 6.161], [6.637, 3.303, 8.503], [4.868, 3.294, 2.379], [2.192, 7.919, 0.895], [10.436, 10.344, 5.506], [2.343, 2.691, 0.931], [6.231, 10.104, 2.501], [6.886, 3.793, 3.842], [8.808, 8.295, 4.728], [1.372, 9.67, 9.573], [1.973, 0.455, 4.355], [3.798, 0.574, 2.358], [0.668, 2.232, 5.706], [4.741, 3.276, 10.36], [9.418, 6.717, 7.018], [1.446, 1.648, 9.387], [4.503, 9.508, 4.306], [3.191, 5.385, 1.196], [4.623, 5.286, 8.621], [7.31, 6.481, 8.122]], "Si": [[8.944, 9.876, 5.201], [7.654, 0.244, 2.517], [7.386, 6.355, 1.108], [2.069, 6.443, 1.63], [2.057, 0.256, 8.762], [1.069, 0.655, 5.729], [4.55, 8.629, 5.653], [8.837, 9.077, 0.339], [0.573, 3.289, 4.453], [1.179, 9.101, 0.421], [1.447, 3.049, 10.2], [6.091, 2.574, 3.092], [10.094, 5.207, 0.328], [8.019, 2.889, 7.736], [3.132, 4.56, 8.018], [4.859, 9.73, 8.448], [5.146, 3.608, 8.883], [8.874, 5.828, 8.277], [4.98, 0.037, 3.354]], "Ta": [[7.851, 7.406, 6.092], [1.984, 1.069, 2.534], [2.894, 5.863, 4.858]]}}, "structure_relaxed_by_dft": {"cubic_cell_side_angstrom": 10.653, "positions_angstrom": {"Al": [[6.222, 5.459, 3.881], [7.889, 10.497, 8.303], [3.889, 3.808, 1.061], [8.257, 4.042, 4.96], [5.762, 6.649, 9.14]], "O": [[5.004, 8.193, 9.021], [7.28, 1.801, 2.264], [2.242, 6.647, 3.211], [5.991, 7.831, 5.82], [8.633, 9.486, 9.487], [6.405, 5.926, 10.559], [7.522, 5.733, 5.166], [3.931, 3.152, 7.797], [9.753, 6.075, 9.613], [8.859, 4.222, 8.109], [9.856, 4.113, 4.411], [6.64, 6.309, 2.502], [8.314, 0.094, 4.036], [8.556, 1.454, 8.222], [0.749, 2.416, 3.064], [0.637, 5.896, 1.193], [4.397, 9.623, 6.914], [8.7, 5.287, 1.144], [2.125, 4.285, 9.277], [7.891, 7.849, 0.82], [3.623, 10.653, 9.078], [0.012, 3.702, 10.621], [8.105, 9.605, 6.665], [10.342, 8.562, 0.612], [4.601, 5.397, 4.489], [1.849, 4.295, 4.491], [1.732, 0.303, 7.151], [3.32, 7.603, 5.581], [2.577, 5.356, 6.781], [5.515, 1.421, 4.105], [8.603, 10.322, 1.384], [1.264, 10.452, 1.432], [6.198, 10.548, 8.602], [7.9, 2.877, 6.127], [6.568, 3.208, 8.376], [4.882, 3.319, 2.387], [2.201, 7.96, 0.871], [10.401, 10.363, 5.578], [2.372, 2.724, 0.937], [6.231, 10.095, 2.524], [6.889, 3.797, 3.834], [8.829, 8.273, 4.779], [1.325, 9.718, 9.566], [1.907, 0.433, 4.322], [3.795, 0.565, 2.413], [0.638, 2.242, 5.682], [4.793, 3.249, 10.358], [9.405, 6.623, 6.989], [1.479, 1.692, 9.377], [4.513, 9.533, 4.35], [3.259, 5.432, 1.126], [4.64, 5.251, 8.613], [7.311, 6.558, 8.113]], "Si": [[8.925, 9.859, 5.239], [7.654, 0.231, 2.532], [7.405, 6.331, 1.095], [2.113, 6.463, 1.582], [2.061, 0.287, 8.759], [1.043, 0.671, 5.727], [4.552, 8.635, 5.687], [8.824, 9.067, 0.351], [0.573, 3.31, 4.434], [1.163, 9.122, 0.408], [1.467, 3.083, 10.207], [6.099, 2.572, 3.089], [10.108, 5.219, 0.334], [8.014, 2.862, 7.716], [3.133, 4.572, 8.025], [4.847, 9.724, 8.477], [5.126, 3.552, 8.862], [8.849, 5.819, 8.304], [5.0, 0.042, 3.388]], "Ta": [[7.847, 7.388, 6.128], [1.992, 1.091, 2.51], [2.889, 5.883, 4.851]]}}, "run_times": ["a learned potential's quench at 7 K/ps in LAMMPS, 4 melts to a run, 4 runs (398 to 401 atoms): 2,653 to 4,326 s each on 4 vCPUs (AMD EPYC).", "a learned potential's quench of 6 small cells in LAMMPS (80 atoms): 224 s on 4 vCPUs (AMD EPYC).", "r²SCAN relaxation, 6 runs (79 to 80 atoms): 24 to 155 s each on 16 vCPUs (AMD EPYC, Intel Xeon).", "r²SCAN single point, 6 runs (79 to 80 atoms): 6 to 16 s each on 16 vCPUs (AMD EPYC).", "HSE06 single point, 6 runs (79 to 80 atoms): 14 to 29 s each on 16 vCPUs (AMD EPYC)."]}